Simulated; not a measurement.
{"property": "local vibrational modes of a defect", "host": "Hf₀.₅Zr₀.₅O₂ in hafnia's polar orthorhombic form, with Hf and Zr in alternate (001) planes", "formula": "HfZrO4", "defect": "Al on a site of Zr", "symbol": "Al_Zr", "charge": "-1", "space_group_of_the_host": "Pc", "series": ["Local modes of an atom on a site of Zr in Hf₀.₅Zr₀.₅O₂ in hafnia's polar orthorhombic form, with Hf and Zr in alternate (001) planes", "Local modes of Al_Zr in Hf₀.₅Zr₀.₅O₂ in hafnia's polar orthorhombic form, with Hf and Zr in alternate (001) planes, by charge", "Local modes of Al_Zr(-1) across hosts"], "method": "Every value is calculated by DFT, and not measured, in the plane-wave PAW program VASP 6.6.1, and is in the meta-GGA r²SCAN unless it's under another method's name. The cell has 144 sites, on the lattice of r²SCAN in our DFT code, with one mean-value k-point, a cutoff of 500 eV and the PAW files Al, Hf_sv_GW, O_GW_new and Zr_sv_GW. Its charge has a uniform background, and its forces no correction for that. Each run began with a rough one in PBEsol, from neutral atoms, whose mismatch in charge can set off a BRMIX warning there. The form and spin that it starts from were the lowest at this charge in HSE06, in a search of many sites, shapes and spins in our DFT code, on an earlier build, in which this charge is stable for some Fermi levels. That leaves out states whose carrier spreads into the host's bands. Such a search misses a lower form in about 4% of cases. r²SCAN relaxed that start, and moved the light atom (Al#1) by ±0.02 Å along three axes. The other force constants began as the perfect supercell's in r²SCAN, with guessed springs for new bonds. Those that a local mode needs were then calculated, by further moves along it, until at least 95% of it lay along calculated moves. That analysis is by our own code. To compare methods, r²SCAN, the screened hybrid HSE06 and the GGAs PBEsol and RPBE were each set to relax the defect in a cell of 96 sites with one k-point, and to move one light atom there along its stiffest axis. All keep that one lattice. Each method's own would change its values. There is no dispersion term, spin–orbit coupling, temperature or zero-point expansion of the lattice.", "lab_check": "For modes of heavier atoms, r²SCAN passed a check against 45 measured lines in semiconductors, with none in an oxide. It found no mode for one. Its harmonic values of the rest were 2.0% off on average and 9% at worst, and its changes between defects in one host were 8% off, with the right sign in 269 of the 270 that were over 3%. HSE06 was about 2% off, and PBEsol and RPBE 3 to 4% too low. Over both H and heavier atoms, 45 isotope shifts were 4.6% off. Most of the measured lines were read in abstracts, reviews and tables, and no mode in a gap of the host's bands was among them.", "known_error": "Most defects' modes in such crystals differ by under 3% between this cell and a smaller one. But among those for which the smaller was given up, as here, they differed by up to 15%, and no cell larger than this one was tried. Harder PAW files at 950 eV changed 115 defects' modes by 0.5% on average and 7% at most. Moving every atom changed three defects' by at most 0.2%. A mode near a band's edge can count as local in one cell and not in another, and one can be missed if it's weakly localised, above all in a gap, or if it lies mostly on a displaced neighbour. Under 1,000 cm⁻¹ HSE06's values, which come from its forces, are now and then rough. ", "definitions": "A local mode here lies outside the perfect crystal's phonon bands (over 1% above their top, or in a gap and 2.5% clear of them), and has at least 30% of its kinetic energy on the light atoms and their neighbours. The defect's other atoms may have modes of their own, which are given apart, and only where they were calculated and lie over 2% above the bands. The point group is that of the atoms within about 3 Å of the defect, to 0.05 Å. Modes that it makes degenerate are given as one, at their mean, since the cell's shape and its k-points can split them, and can lower the point group too. Wavenumbers are harmonic unless they're called anharmonic, and are for each element's commonest isotope. Whether a mode shows in infrared absorption or Raman scattering isn't calculated. A light atom's force constants and own wavenumbers are with every other atom held, along its three principal axes, and aren't lines of a spectrum. Its quartiles are those of the wavenumbers among which its kinetic energy along that axis is shared once all atoms move. Inside the host's bands these are rough, since they rest mostly on the perfect crystal's force constants, and are no sharp lines. A small v is a vacancy.", "notes": ["A smaller cell, of 96 sites, was tried first and given up. A light atom's bond came out 1.0% off the search's."], "structure_in_r²SCAN": {"shape": "One Al lies on a 7-fold site of Zr, with 6 O at 1.91 to 2.09 Å.", "point_group": "C1", "atoms_Å": {"Al#1": "0.000 0.000 0.000", "O#2": "-0.393 -0.903 1.633", "O#3": "0.994 -1.406 -0.846", "O#4": "-1.574 -0.862 -0.821", "O#5": "1.460 1.024 0.947", "O#6": "-0.718 1.358 -1.380", "O#7": "-1.083 1.418 1.091"}, "largest_force_left_eV/Å": 0.007}, "electrons_in_r²SCAN": {"net_spin_μB": 0, "least_gap_within_one_spin_at_the_k_point_eV": 4.52, "energies_of_other_net_spins_above_it_unrelaxed_with_96_sites_and_one_k_point_eV": {"2 μB": 4.65}}, "top_of_the_host's_phonon_bands_in_r²SCAN": "784 cm⁻¹, from the force constants of a perfect cell of 144 sites. Those lack the long-range field of the longest longitudinal optical waves, which may lie higher, or in a gap. Without that field a gap among the optical bands can also close, and a mode in it then isn't listed.", "local_modes": "In r²SCAN none was found about Al#1, whose motion is shared among the host's own modes, or only weakly localised.", "light_atoms_in_r²SCAN": [{"atom": "Al#1", "neighbours_Å": {"O#2": 1.907, "O#3": 1.919, "O#4": 1.973, "O#5": 2.019, "O#6": 2.065, "O#7": 2.091}, "principal_axes": [{"axis": "-0.38 -0.04 0.92", "force_constant_eV/Å²": 13.7, "own_wavenumber_cm⁻¹": 371, "quartiles_cm⁻¹": [290, 340, 420]}, {"axis": "-0.18 0.98 -0.03", "force_constant_eV/Å²": 11.4, "own_wavenumber_cm⁻¹": 339, "quartiles_cm⁻¹": [270, 320, 360]}, {"axis": "0.91 0.17 0.38", "force_constant_eV/Å²": 10.7, "own_wavenumber_cm⁻¹": 328, "quartiles_cm⁻¹": [250, 320, 340]}]}], "own_wavenumber_of_Al#1_along_its_stiffest_axis": {"by_method_with_96_sites_and_one_k_point_cm⁻¹": {"r²SCAN": 370, "HSE06": 369, "PBEsol": 352, "RPBE": 352}, "methods'_range_as_%_of_their_mean": 5.2}, "bonds_by_method_with_96_sites_and_one_k_point_Å": {"mean from Al#1 to O#2, O#3 and O#4": {"r²SCAN": 1.933, "HSE06": 1.935, "PBEsol": 1.943, "RPBE": 1.939}}, "host_crystal": {"primitive_cell_Å": ["0.0000 5.0511 0.0000", "-0.0077 0.0000 5.0781", "5.2654 0.0000 -0.0080"], "supercell_matrices": {"144 sites": [[-2, 1, -1], [1, -2, -1], [-1, -2, 1]], "96 sites": [[0, 0, 2], [1, 2, 0], [-2, 0, 1]]}}, "run_times": ["r²SCAN relaxation, force constants and local modes, in VASP, in the small cell (96 atoms): 2,273 s on 16 vCPUs (AMD EPYC).", "r²SCAN relaxation, force constants and local modes, in VASP, in the main cell (144 atoms): 3,346 s on 16 vCPUs (AMD EPYC).", "r²SCAN relaxation and displacements, in VASP, in the small cell (96 atoms): 2,051 s on 16 vCPUs (AMD EPYC).", "HSE06 relaxation and displacements, in VASP, in the small cell (96 atoms): 7,183 s on 32 vCPUs (AMD EPYC).", "PBEsol relaxation and displacements, in VASP, in the small cell (96 atoms): 691 s on 16 vCPUs (AMD EPYC).", "RPBE relaxation and displacements, in VASP, in the small cell (96 atoms): 593 s on 16 vCPUs (AMD EPYC).", "r²SCAN single point at another spin, in VASP, in the small cell (96 atoms): 505 s on 16 vCPUs (AMD EPYC)."]}